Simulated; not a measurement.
{"formula": "GaTaO4", "space_group": "Pbcn", "property": "effective masses", "method": {"name": "r²SCAN without spin–orbit coupling or phonons, as the bare bands' conductivity masses, averaged over each edge's carriers at 300 K", "program": "The DFT code and BoltzTraP2 26.3.1", "known_error": "In our tests against HSE06 with spin–orbit coupling, r²SCAN's mean masses were 8% off for the electrons of 12 semiconductors and 13% off for the holes of nine, which were mostly too light."}, "notes": ["A carrier's mass is the harmonic mean over directions.", "The distance to the next band is the least at one k-point, among the states within 0.1 eV of the edge.", "Coordinates of k are in the reciprocal axes of the conventional cell.", "The remaining notes are on the crystal's structure and ground state.", "In a wide-gap oxide of Ti, V, Nb, Ta, Mo or W, the gap in r²SCAN is typically 0 to 15% below the measured edge of absorption, by our tests."], "caution": "The crystal's structure or ground state is in some doubt; see the notes after the results.", "values": {"electron_mass_mₑ": 0.87, "electron_masses_by_direction_mₑ": {"along b": 0.63, "along a": 0.99, "along c": 1.2}, "electron_density_of_states_mass_mₑ": 0.87, "effective_density_of_conduction_states_at_300_K_per_cm3": 2e+19, "conduction_bottom_at": "Γ", "distance_to_the_next_conduction_band_eV": 0.54, "hole_mass_mₑ": 2.1, "hole_masses_by_direction_mₑ": {"along a": 1.6, "along c": 1.8, "along b": 4.2}, "hole_density_of_states_mass_mₑ": 3.3, "effective_density_of_valence_states_at_300_K_per_cm3": 1.5e+20, "valence_top_at": "near k = (0.37, 0, 0)", "distance_to_the_next_valence_band_eV": 0.0}, "structure": {"cell": {"a": 4.504, "b": 11.585, "c": 4.851}, "sites": [["Ga", "4c", 0, 0.0667, 0.25], ["Ta", "4c", 0, 0.3297, 0.25], ["O", "8d", 0.2298, 0.191, 0.0752], ["O", "8d", 0.2411, 0.0599, 0.5819]], "relaxed_in": "r²SCAN", "starting_structure": "a guess, made by putting other elements into another crystal's structure, and relaxing or resizing it with learned potentials"}, "ground_state": {"method": "r²SCAN", "program": "dft", "energy_above_hull_meV_per_atom": 18, "magnetic_order": "none"}, "notes_on_the_results": {"notes": ["The remaining notes are on the crystal's structure and ground state.", "The crystal lies 18 meV per atom above another structure of this formula, one built by analogy with a form of InTaO₄, in space group P2/c."]}, "run_times": {"this_property": ["r²SCAN single point with band energies, 6 runs (24 atoms, 40 k-points): from 9 s (bands at 48 k-points) to 21 s (bands at 320 k-points) on 16 vCPUs (AMD EPYC), summing to 94 s.", "r²SCAN single point with band energies (24 atoms, 40 k-points, bands at 1 k-point): 10 s on 4 vCPUs (AMD EPYC).", "BoltzTraP2, band interpolation and Boltzmann transport (24 atoms, 8 bands, 597 irreducible k-points): 15 s on 4 vCPUs (Intel Xeon).", "Together these used 27 vCPU-minutes."]}}